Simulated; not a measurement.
{"title": "H dissolved in C49 TiSi₂, between its sites and at its vacancies", "series": ["H in silicides, at vacancies", "H in silicides, between the sites", "Light impurities in C49 TiSi₂, at Si vacancies", "Light impurities in C49 TiSi₂, at Ti vacancies", "Light impurities in C49 TiSi₂, between the sites"], "method": "Plane-wave PAW DFT in VASP 6.6.1, in a neutral periodic cell of the ideal crystal, of fixed size, with no spin–orbit coupling. The supercells have no spin, though PBEsol tested the guest's main structures for a moment. The learned potentials PET-OMat-S 1.0 and PET-MAD-S 1.6 proposed structures and shaped the optimiser's steps, and give none of the values. r²SCAN relaxed them with quicker settings: a coarse 2×2×2 k-mesh, a smearing of 0.2 eV, a cutoff of 400 eV, and softer PAW datasets, some with fewer semicore shells. Those also gave the guest's force constants, by central differences with the host held still. Its final energies are single points at 500 eV, with the recommended or harder datasets, on a 5×5×5 mesh in the coarse mesh's density (Harris's energy), extrapolated from a smearing of 0.1 eV to none. For those each structure was given any symmetry that it had within 0.1 Å, and stretched to those datasets' lattice, which was relaxed at 800 eV. r²SCAN+rVV10, PBEsol and RPBE gave single points at those structures on the coarse mesh, stretched to each one's own lattice (for r²SCAN+rVV10 only to first order, by the pressure), and take r²SCAN's correction for the mesh and its force constants. Each relaxed its own gases and elements.", "search": "Each potential relaxed the guest from starts all over the crystal and within 2.8 Å of each vacancy, and shook the lowest forms. Forms with a neighbour of another element in the vacancy, and the guest at that neighbour's site, were also sought. r²SCAN screened the unlike low ones by single points, and relaxed the likeliest. A lower form can be missed, and the guest meets no other defect or guest. Twenty random cases were searched again, harder and from another seed but with the same potentials. They gave no lower interstitial, and one trap that was 0.04 eV lower. ", "definitions": "A solution energy is that of putting one guest atom in the crystal, in the lowest form found, and is positive where that costs energy. It's static unless it has the zero-point energies, of the guest and the gas alone. At a vacancy the guest may take the empty site or lie beside it, and the removed atom joins its own pure element (diamond-cubic Si; hexagonal close-packed Ti), so those energies are lower in a crystal that is poor in that element, and the sites are not for one equilibrium. A binding energy is that gained when an interstitial guest meets a vacancy that is already there. A solubility is the guests per host atom in equilibrium with 1 bar of each named gas, for an ideal gas and guests that don't meet. Above about −2 it only says how far the guest's activity must fall for the solution to be dilute, and any compound that the guest forms with the host would cap it. Values at a temperature count the guest's own harmonic vibrations and its equivalent places, but not the host's vibrations, expansion, melting or changes of phase, which can be worth a decade or two. A relaxation volume is the defect's swelling of the crystal at a fixed shape: the rise in the cell's pressure times its volume, over the bulk modulus for an even scaling of the perfect crystal. A free crystal's can differ much where the crystal is anisotropic or its atoms shift under pressure, and a small one even in sign. The strain energy is roughly what the even swelling would release, and hasn't been taken off.", "known_errors": "We found no sound measurement for this sort of guest and host, so these values are unchecked. In tests, a still finer mesh moved solution and binding energies by up to 0.07 eV (6%) in eight cases, harder datasets at 600 eV by up to 0.04 eV (1%) in six, and a self-consistent density moved five solution energies by up to 0.03 eV (1%). Seventeen metals' vacancies were within 3% of a second program's. The fine mesh's own correction can be 0.6 eV (20 to 60%), so the other methods, which borrow it, aren't wholly independent. The cell's size wasn't tested. Relaxation volumes come from the coarse mesh, and were up to 12% off for five interstitials, and probably about 20% for copper's vacancy, though one doubtful test gave 50%.", "host": {"name": "C49 TiSi₂", "structure": "ZrSi₂ type (C49)", "space_group": "Cmcm (63)", "r²SCAN lattice constants, Å": [3.53, 13.537, 3.567], "r²SCAN bulk modulus, under a uniform stretch with no relaxation, GPa": 145, "supercell": "120 sites, about 13 Å or more from their images", "formation energy, eV per atom": {"r²SCAN": -0.54, "r²SCAN+rVV10": -0.57, "PBEsol": -0.67, "RPBE": -0.52}, "r²SCAN mean Bader charges, e": {"Ti": 1.23, "Si": -0.61}}, "forms": {"as an interstitial": {"solution energy, eV": {"from H₂ gas": {"static": {"r²SCAN": 1.13, "r²SCAN+rVV10": 1.1, "PBEsol": 0.94, "RPBE": 1.21}, "with zero-point energies": {"r²SCAN": 1.19, "r²SCAN+rVV10": 1.16, "PBEsol": 1.0, "RPBE": 1.27}}}, "agreement": "r²SCAN, r²SCAN+rVV10, PBEsol and RPBE put the static solution energy from H₂ gas from 0.94 to 1.21 eV, a spread of 24% of r²SCAN's value.", "log₁₀ of the solubility in this form": {"under H₂": {"100 °C": {"r²SCAN": -19.0, "r²SCAN+rVV10": -18.6, "PBEsol": -16.3, "RPBE": -20.0}, "400 °C": {"r²SCAN": -12.0, "r²SCAN+rVV10": -11.8, "PBEsol": -10.5, "RPBE": -12.6}, "800 °C": {"r²SCAN": -8.8, "r²SCAN+rVV10": -8.6, "PBEsol": -7.8, "RPBE": -9.1}}}, "r²SCAN's lowest form": {"form": "The guest lies 1.6 Å from the nearest site, which is one of Si.", "guest's nearest atoms' distances, Å": {"Si": [1.74, 1.77], "Ti": [1.9, 1.9]}, "guest's Bader charge, e": -0.68, "guest's Bader volume, Å³": 4.7, "quanta of the guest's vibrations, meV": [103, 127, 160], "relaxation volume, Å³": 3.0, "strain energy of the fixed cell, eV": 0.0, "atoms around the guest (x y z from it, Å)": "Si -0.59 1.64 0.00; Si 1.28 -1.23 0.00; Ti -0.55 -0.48 -1.75; Ti -0.55 -0.48 1.75; Si -2.36 -1.14 0.00; Si 1.21 1.52 -1.79; Si 1.21 1.52 1.79; Si -2.34 1.50 -1.78; Si -2.34 1.50 1.78; Si 2.96 1.49 0.00; Ti -0.56 -3.30 0.00; Si 1.20 -2.72 -1.80; Si 1.20 -2.72 1.80; Ti 2.96 -0.49 -1.78; Ti 2.96 -0.49 1.78"}, "other low forms": [{"static energy over that form, eV": {"r²SCAN": 0.06, "r²SCAN+rVV10": 0.06, "PBEsol": 0.05, "RPBE": 0.06}, "in r²SCAN": {"form": "The guest lies 1.56 Å from the nearest site, which is one of Si.", "guest's nearest atoms' distances, Å": {"Si": [1.71, 1.8], "Ti": [1.91, 1.91]}, "guest's Bader charge, e": -0.68, "guest's Bader volume, Å³": 4.6, "quanta of the guest's vibrations, meV": [98, 141, 147], "relaxation volume, Å³": 3.1, "strain energy of the fixed cell, eV": 0.0, "atoms around the guest (x y z from it, Å)": "Si 0.00 -1.59 -0.62; Si 0.00 1.30 1.24; Ti 1.74 0.53 -0.58; Ti -1.74 0.53 -0.58; Si -1.78 -1.46 1.21; Si 1.78 -1.46 1.21; Si 0.00 1.20 -2.38; Si 0.00 2.80 -0.61; Si -1.76 -1.44 -2.38; Si 1.76 -1.44 -2.38; Si 0.00 -1.44 2.97; Ti 1.76 0.55 2.97; Ti -1.76 0.55 2.97"}}, {"static energy over that form, eV": {"r²SCAN": 0.11, "r²SCAN+rVV10": 0.1, "PBEsol": 0.01, "RPBE": 0.09}, "in r²SCAN": {"form": "The guest lies 1.77 Å from the nearest site, which is one of Si.", "guest's nearest atoms' distances, Å": {"Si": [1.86, 1.86], "Ti": [1.94, 1.94, 2.01]}, "guest's Bader charge, e": -0.61, "guest's Bader volume, Å³": 4.5, "quanta of the guest's vibrations, meV": [72, 118, 152], "relaxation volume, Å³": 2.0, "strain energy of the fixed cell, eV": 0.0, "atoms around the guest (x y z from it, Å)": "Si 1.85 0.20 0.00; Si -1.85 0.20 0.00; Ti 0.00 0.81 -1.77; Ti 0.00 0.81 1.77; Ti 0.00 -2.01 0.00; Si 0.00 2.82 0.00; Si -1.77 -1.40 1.79; Si 1.77 -1.40 1.79; Si 1.77 -1.40 -1.79; Si -1.77 -1.40 -1.79"}}]}, "at the Si vacancy": {"site": "Si has 2 kinds of site, and its lowest vacancy found is on the Wyckoff site 4c with or without the guest.", "lone vacancy's formation energy, eV": {"r²SCAN": 0.69, "r²SCAN+rVV10": 0.8, "PBEsol": 1.13, "RPBE": 0.7}, "solution energy, with the making of the vacancy, eV": {"from H₂ gas": {"static": {"r²SCAN": 0.81, "r²SCAN+rVV10": 0.85, "PBEsol": 0.99, "RPBE": 0.95}, "with zero-point energies": {"r²SCAN": 0.81, "r²SCAN+rVV10": 0.86, "PBEsol": 1.0, "RPBE": 0.96}}}, "binding energy, eV": {"static": {"r²SCAN": 1.02, "r²SCAN+rVV10": 1.05, "PBEsol": 1.09, "RPBE": 0.96}, "with zero-point energies": {"r²SCAN": 1.07, "r²SCAN+rVV10": 1.1, "PBEsol": 1.13, "RPBE": 1.01}}, "agreement": "r²SCAN, r²SCAN+rVV10, PBEsol and RPBE put the static binding energy from 0.96 to 1.09 eV, a spread of 13% of r²SCAN's value.", "log₁₀ of the vacancies per host atom that would trap half of the guests": {"100 °C": {"r²SCAN": -14.9, "r²SCAN+rVV10": -15.3, "PBEsol": -15.6, "RPBE": -14.1}, "400 °C": {"r²SCAN": -8.5, "r²SCAN+rVV10": -8.7, "PBEsol": -8.8, "RPBE": -8.0}, "800 °C": {"r²SCAN": -5.5, "r²SCAN+rVV10": -5.6, "PBEsol": -5.6, "RPBE": -5.1}}, "in r²SCAN": {"form": "The guest lies 1.17 Å from the nearest site, which is one of Si. Site with no atom of its own within 0.7 Å: Si (1.2 Å from the guest).", "guest's nearest atoms' distances, Å": {"Ti": [2.03, 2.03, 2.03], "Si": [2.31, 2.31, 2.45]}, "guest's Bader charge, e": -0.48, "guest's Bader volume, Å³": 5.6, "quanta of the guest's vibrations, meV": [89, 97, 102], "relaxation volume, Å³": -3.7, "strain energy of the fixed cell, eV": 0.0, "atoms around the guest (x y z from it, Å)": "Ti 0.64 -0.82 1.75; Ti 0.64 -0.82 -1.75; Ti 0.62 1.94 0.00; Si -1.19 1.12 -1.63; Si -1.19 1.12 1.63; Si 2.44 -0.24 0.00; Si 0.60 -2.80 0.00; Si 2.39 1.34 -1.78; Si 2.39 1.34 1.78; Si -1.15 -2.79 1.76; Si -1.15 -2.79 -1.76"}}, "at the Ti vacancy": {"lone vacancy's formation energy, eV": {"r²SCAN": 2.93, "r²SCAN+rVV10": 2.99, "PBEsol": 2.92, "RPBE": 2.6}, "solution energy, with the making of the vacancy, eV": {"from H₂ gas": {"static": {"r²SCAN": 3.73, "r²SCAN+rVV10": 3.75, "PBEsol": 3.47, "RPBE": 3.49}, "with zero-point energies": {"r²SCAN": 3.75, "r²SCAN+rVV10": 3.78, "PBEsol": 3.51, "RPBE": 3.52}}}, "binding energy, eV": {"static": {"r²SCAN": 0.34, "r²SCAN+rVV10": 0.34, "PBEsol": 0.39, "RPBE": 0.32}, "with zero-point energies": {"r²SCAN": 0.37, "r²SCAN+rVV10": 0.38, "PBEsol": 0.41, "RPBE": 0.35}}, "agreement": "r²SCAN, r²SCAN+rVV10, PBEsol and RPBE put the static binding energy from 0.32 to 0.39 eV, a spread of 21% of r²SCAN's value.", "log₁₀ of the vacancies per host atom that would trap half of the guests": {"100 °C": {"r²SCAN": -5.1, "r²SCAN+rVV10": -5.2, "PBEsol": -5.6, "RPBE": -4.9}, "400 °C": {"r²SCAN": -2.8, "r²SCAN+rVV10": -2.9, "PBEsol": -3.1, "RPBE": -2.7}, "800 °C": {"r²SCAN": -1.8, "r²SCAN+rVV10": -1.8, "PBEsol": -1.9, "RPBE": -1.7}}, "in r²SCAN": {"form": "The guest lies 1.78 Å from the nearest site, which is one of Si. Site with no atom of its own within 0.7 Å: Ti (1.9 Å from the guest).", "guest's nearest atoms' distances, Å": {"Si": [1.82, 1.82], "Ti": [1.96, 1.96]}, "guest's Bader charge, e": -0.53, "guest's Bader volume, Å³": 5.0, "quanta of the guest's vibrations, meV": [89, 101, 140], "relaxation volume, Å³": -3.5, "strain energy of the fixed cell, eV": 0.0, "atoms around the guest (x y z from it, Å)": "Si -1.81 0.15 0.00; Si 1.81 0.15 0.00; Ti 0.00 0.85 -1.77; Ti 0.00 0.85 1.77; Si -1.67 -1.46 -1.74; Si -1.67 -1.46 1.74; Si 1.67 -1.46 -1.74; Si 1.67 -1.46 1.74; Si 0.00 2.86 0.00"}}}, "run_times": ["a perfect crystal, relaxed in r²SCAN in VASP, 4 runs (2 to 6 atoms): 74 to 1,802 s each on 32 vCPUs (AMD EPYC, Intel Xeon).", "a perfect crystal, relaxed in PBEsol in VASP, 3 runs (2 to 6 atoms): 35 to 1,110 s each on 32 vCPUs (AMD EPYC).", "a perfect crystal, relaxed in RPBE in VASP, 3 runs (2 to 6 atoms): 33 to 1,062 s each on 32 vCPUs (AMD EPYC, Intel Xeon).", "a perfect crystal, relaxed in r²SCAN+rVV10 in VASP, 3 runs (2 to 6 atoms): 77 to 1,292 s each on 32 vCPUs (AMD EPYC, Intel Xeon).", "a reference gas, relaxed in r²SCAN in VASP, with its vibrations (2 atoms): 197 s on 16 vCPUs (AMD EPYC).", "a reference gas, relaxed in PBEsol in VASP, with its vibrations (2 atoms): 195 s on 16 vCPUs (AMD EPYC).", "a reference gas, relaxed in RPBE in VASP, with its vibrations (2 atoms): 90 s on 16 vCPUs (AMD EPYC).", "a reference gas, relaxed in r²SCAN+rVV10 in VASP, with its vibrations (2 atoms): 550 s on 16 vCPUs (AMD EPYC).", "single points in r²SCAN and r²SCAN+rVV10 in VASP, with Bader charges by critic2, and r²SCAN's levels on the fine mesh, 14 runs (119 to 121 atoms): 3,230 to 8,438 s each on 32 vCPUs (AMD EPYC, Intel Xeon).", "a PBEsol single point in VASP, on the coarse mesh, 14 runs (119 to 121 atoms): 501 to 979 s each on 16 vCPUs (AMD EPYC, Intel Xeon).", "a RPBE single point in VASP, on the coarse mesh, 14 runs (119 to 121 atoms): 535 to 1,062 s each on 16 vCPUs (AMD EPYC, Intel Xeon).", "a search for forms and paths with the learned potential PET-OMat-S 1.0, which only proposes structures (121 atoms): 907 s on 8 vCPUs (AMD EPYC).", "a search for forms and paths with the learned potential PET-MAD-S 1.6, which only proposes structures (121 atoms): 2,030 s on 8 vCPUs (AMD EPYC).", "the choice of the next runs, with any further paths from the learned potential PET-OMat-S 1.0, 8 runs: 3 to 258 s each on 4 vCPUs (AMD EPYC, Intel Xeon).", "a r²SCAN single point in VASP, to screen a proposed structure, 48 runs (119 to 121 atoms): 489 to 1,167 s each on 16 vCPUs (AMD EPYC, Intel Xeon).", "a r²SCAN relaxation in VASP, with the guest's force constants, 10 runs (120 to 121 atoms): 1,247 to 5,445 s each on 32 vCPUs (AMD EPYC, Intel Xeon).", "a r²SCAN search for a saddle in VASP, with the guest's force constants and a descent to its ends, 11 runs (121 atoms): 802 to 7,038 s each on 32 vCPUs (AMD EPYC, Intel Xeon).", "PBEsol single points in VASP, with and without spin, 4 runs (120 to 121 atoms): 1,750 to 2,568 s each on 16 vCPUs (AMD EPYC, Intel Xeon).", "a search for single sites' forms with the learned potential PET-MAD-S 1.6, which only proposes structures, 2 runs (119 atoms): 525 to 551 s each on 4 vCPUs (AMD EPYC).", "a search for single sites' forms with the learned potential PET-OMat-S 1.0, which only proposes structures, 2 runs (119 atoms): 313 to 382 s each on 4 vCPUs (AMD EPYC).", "a r²SCAN relaxation in VASP, 2 runs (119 atoms): 767 to 2,334 s each on 32 vCPUs (AMD EPYC, Intel Xeon).", "a search for the guest's forms at a vacancy with the learned potential PET-OMat-S 1.0, which only proposes structures, 4 runs (120 atoms): 131 to 242 s each on 8 vCPUs (AMD EPYC, Intel Xeon).", "a search for the guest's forms at a vacancy with the learned potential PET-MAD-S 1.6, which only proposes structures, 2 runs (120 atoms): 185 to 361 s each on 8 vCPUs (AMD EPYC)."]}